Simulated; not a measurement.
{"formula": "Sr8RhSi2O14", "space_group": "C2", "property": "surface energy and band edges", "of": {"face": "(1 1 0)", "terminations": ["O (out of SrO), with SrO at 0.83 Å and Sr at 1.13 Å beneath it as cut", "O, with O at 0.92 Å, Sr (out of SrO) at 1.05 Å and Si at 1.23 Å beneath it as cut"]}, "method": {"name": "r²SCAN on a slab", "program": "dft"}, "notes": ["The cut isn't flat, but goes round some atoms.", "The slab's two sides differ, so its energy and stress are their means, and any pair of numbers is in the order of the terminations.", "The slab is bare and stoichiometric. A learned potential (PET-OMat) chose its cut.", "The remaining notes are on the crystal's structure and ground state.", "r²SCAN can choose the wrong magnetic order, or give one to a crystal that really has none."], "caution": "Some of these results are doubtful; see the notes after them.", "structure": {"cell": {"a": 18.877, "b": 5.698, "c": 7.205, "beta": 110.23}, "sites": [["Sr", "4c", 0.0236, 0, 0.7987], ["Sr", "4c", 0.0908, 0.4817, 0.4563], ["Sr", "4c", 0.1654, 0.4992, 0.9897], ["Sr", "4c", 0.1849, 0.9949, 0.2896], ["Rh", "2a", 0, 0.501, 0], ["Si", "4c", 0.1737, 0.9726, 0.7063], ["O", "4c", 0.0386, 0.5042, 0.7549], ["O", "4c", 0.0775, 0.2596, 0.1345], ["O", "4c", 0.0773, 0.7383, 0.1336], ["O", "4c", 0.0908, 0.0212, 0.5383], ["O", "4c", 0.1742, 0.0292, 0.9283], ["O", "4c", 0.1965, 0.697, 0.6997], ["O", "4c", 0.2364, 0.1366, 0.6587]], "relaxed_in": "r²SCAN", "starting_structure": "a guess, made by putting other elements into another crystal's structure, and relaxing or resizing it with learned potentials", "slab": {"atoms": 100, "thickness_A": 21.7, "surface_cell": {"a": 7.2, "b": 9.86, "gamma": 109.3}}}, "values": {"mean_surface_energy_J_per_m2": null, "ionisation_energy_eV": null, "electron_affinity_eV": null}, "ground_state": {"method": "r²SCAN", "program": "dft", "energy_above_hull_meV_per_atom": 1, "magnetic_order": "antiferromagnetic"}, "notes_on_the_results": {"notes": ["As cut, the slab has an electric field inside, from a polar cut or from charge that passes between its sides, and it wasn't relaxed. Another termination of this face needn't have one. Such a field tilts a slab's levels, and makes its energy depend on its thickness. So its figures are unreliable, and none is given as a value.", "The cut breaks 23.9 Sr–O (2.46 to 2.91 Å) bonds per nm², besides 3.0 Sr–O (3.28 Å) contacts, for the two new faces together.", "The remaining notes are on the crystal's structure and ground state.", "Without a U, the gap in r²SCAN of a compound with moments on an open d shell can be several times too narrow.", "The ground state leaves out spin–orbit coupling, which is strong on Rh, and can change or remove the moments, and with them the order and any gap."], "on_the_method": {"known_error": "None applies, since it gives no value."}}, "run_times": {"this_property": ["The learned potential PET-OMat, first guess at the structure, which DFT may not use (50 atoms): 10 s on 4 vCPUs (AMD EPYC).", "The learned potential PET-OMat, screening and relaxations of candidate slabs, 9 runs: from 8 s (at most 96 atoms) to 34 min (at most 200 atoms, 13 faces) on 16 vCPUs, summing to 65 min.", "r²SCAN relaxation in a fixed cell, 6 runs (spin-polarised, cell with vacuum): from 5.5 min (150 atoms, 6 k-points, 6 steps) to 19 min (150 atoms, 8 k-points, 6 steps) on 16 vCPUs (Intel Xeon), summing to 71 min.", "r²SCAN single point, 21 runs (spin-polarised): from 86 s (50 atoms, 48 k-points) to 27 min (100 atoms, 48 k-points, cell with vacuum) on 16 vCPUs (Intel Xeon), summing to 2.6 h.", "r²SCAN single point, 3 runs (150 atoms, 30 k-points, spin-polarised, cell with vacuum): 13 to 23 min each on 32 vCPUs (Intel Xeon), summing to 52 min.", "r²SCAN single point with band energies, 5 runs (spin-polarised): from 29 s (50 atoms, 12 k-points, bands at 1 k-point) to 24 min (150 atoms, 9 k-points, bands at 14 k-points, cell with vacuum) on 16 vCPUs (Intel Xeon), summing to 65 min.", "HSE06 single point with band energies (50 atoms, 12 k-points, bands at 1 k-point, spin-polarised): 94 s on 32 vCPUs (Intel Xeon).", "HSE06 single point, 3 runs (100 atoms, spin-polarised, cell with vacuum): from 19 min (4 k-points) to 32 min (6 k-points) on 16 vCPUs (Intel Xeon), summing to 72 min.", "Together these used 143 vCPU-hours.", "These runs were for 5 cuts of its faces together."]}}